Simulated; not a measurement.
{"material": "Fd-3m ZnGa₂O₄(111) on P6₃/mmc MgMoN₂(0001)", "family": "junctions of semiconductors and insulators", "design": {"substrate": "MgMoN2", "film": "ZnGa2O4", "fit": 1}, "method": "One abrupt interface between two stoichiometric slabs in vacuum, at 0 K, with the film strained to the substrate. Indices are on the axes of each space group's standard setting. Each crystal was relaxed beforehand in r²SCAN+rVV10 in VASP. The learned potential PET-MAD ranked its faces and endings, and with D3 chose the arrangement, and but for magnetic metals and some other magnets set the film's thinning and inner displacements and each slab's far face, which DFT holds as they are. r²SCAN+rVV10 in our DFT code (PAW, 480 eV, dipole correction) relaxed up to 6 Å on each side of the interface, and the same atoms of each slab alone, for up to three pairs of endings. The values are those of the pair with the highest work of separation less the cost of its two cuts, which is the potential's less what the bare slabs gain in DFT. Band edges are those of the unstrained bulk crystals in HSE06, plus any spin–orbit shift from r²SCAN in VASP, lined up by the atoms' potentials in each slab's middle, and followed to the interface along any field there.", "check_against_measurements": {"summary": "The valence offsets were compared with published measurements on 103 pairs, whatever face was measured, and the conduction offsets on 40, many of them derived from measured gaps. They were 0.91 and 0.93 eV off (root mean square). Half of the valence offsets were within 0.38 eV, but 19 missed by over 1 eV, and the worst by 3.9 eV. Sorted afterwards, those with a face that is said to be made neutral by a partly filled plane, or with a warning of a field, did no better than predicting no change, and those with a gap of over 6 eV were about 1.2 eV off. The work and the dipole are unchecked. About a fifth of the library was added after this comparison: most of its magnets, ordered alloys and semimetals, every crystal of over 24 atoms, and those with Pr, Nd or a noble gas.", "properties": {"valence offset": {"bar": "missed, with a mean error in a change of 0.92 eV, against a bar of 0.35 and 1.76 for predicting no change", "least_change_taken_as_resolved": "0.95 eV"}, "conduction offset": {"bar": "missed, with a mean error in a change of 0.70 eV, against a bar of 0.35 and 1.42 for predicting no change", "least_change_taken_as_resolved": "0.95 eV"}}}, "known_limit": "Our DFT code often warns that a k-mesh, which is shifted off Γ, lacks the crystal's symmetry. For 107 bulk crystals with that warning, the HSE06 gaps were within 0.1 eV of VASP's. Its effect on the slabs is untested.", "warnings": ["Nothing tests how far the two crystals would react in time, or whether this interface could be grown. Other faces, endings or oxygen contents can give very different values."], "caution": "Some of these results are doubtful; see the notes after them.", "substrate": {"formula": "MgMoN2", "space_group": "P6_3/mmc", "lattice_lengths_A": [2.906, 2.906, 10.504], "face": "(0001)", "cells_in_the_ending": 2, "outer_planes_before_relaxing": "Mg, N₂ at 1.3 Å, Mo₂ at 2.6 Å", "on_the_relaxed_bare_face": "each element's outermost atom lies at a depth of 0.0 Å for Mg, 1.1 Å for N and 2.4 Å for Mo", "hse06_gap_eV": 1.28, "r2scan_rvv10_gap_without_spin_orbit_coupling_eV": 0.87, "spin_orbit_coupling_included": true, "bare_ionisation_energy_eV": 3.15, "bare_electron_affinity_eV": 1.87}, "film": {"formula": "ZnGa2O4", "space_group": "Fd-3m", "lattice_lengths_A": [8.322, 8.322, 8.322], "face": "(111)", "cells_in_the_ending": 2, "outer_planes_before_relaxing": "Ga, Zn₂ at 0.6 Å, O₈ at 1.3 Å, Ga₆ at 2.4 Å", "on_the_relaxed_bare_face": "each element's outermost atom lies at a depth of 0.0 Å for Ga, 0.7 Å for Zn and 0.9 Å for O", "note": "The lattice lengths are the unstrained crystal's, and the bare levels the strained film's.", "hse06_gap_eV": 4.42, "r2scan_rvv10_gap_without_spin_orbit_coupling_eV": 3.2, "spin_orbit_coupling_included": true, "bare_ionisation_energy_eV": 6.37, "bare_electron_affinity_eV": 1.95}, "fit": "2 cells of ZnGa₂O₄(111) on 8 of MgMoN₂(0001), with [1-10] along [1-210], in 58.5 Å² and 272 atoms; the film is strained by −1.2% and −1.2% in the plane and +0.9% along its normal", "values": {"valence_offset_eV": -4.23, "conduction_offset_eV": -1.09, "work_of_separation_J_per_m2": 4.7, "shortest_distance_across_A": 2.02, "interface_dipole_eV": -1.0, "alignment": "staggered (type II), with the lower conduction edge in ZnGa₂O₄ and the higher valence edge in MgMoN₂"}, "standard_errors": {"valence_offset_eV": 0.23, "conduction_offset_eV": 0.23, "interface_dipole_eV": 0.23}, "definitions": {"valence_offset_eV": "The film's valence edge less the substrate's.", "conduction_offset_eV": "The film's conduction edge less the substrate's.", "work_of_separation_J_per_m2": "The energy to part the interface into two relaxed slabs, with the film still strained.", "shortest_distance_across_A": "The shortest distance between an atom of the substrate and one of the film.", "interface_dipole_eV": "How far joining raises the film's levels against the substrate's, from where a common vacuum level puts them.", "standard_errors": "Rough allowances for tied endings, a field in a slab, charge in r²SCAN's bands or a semimetal's gap on the k-mesh. They aren't statistical, and leave out the method's own error."}, "search": ["the learned potential PET-MAD, with D3's dispersion, relaxed 32 placings, and has a work of separation of 4.83 J/m² for this one", "MgMoN₂(0001) is made neutral by a partly filled outer plane, and ends, before relaxing and in 2 cells of its face, in Mg, N₂ at 1.3 Å, Mo₂ at 2.6 Å", "ZnGa₂O₄(111) is made neutral by a partly filled outer plane, and ends, before relaxing and in 2 cells of its face, in Ga, Zn₂ at 0.6 Å, O₈ at 1.3 Å, Ga₆ at 2.4 Å"], "other_endings": [], "bonding": "shortest distance across 2.02 Å (O–Mg, the film's atom first); contacts within 1.17 times their covalent radii and 0.7 Å of both atoms' shortest: O–Mg 20.5 per nm² at 2.02–2.17 Å, Zn–N 6.8 per nm² at 2.02–2.10 Å, Ga–N 5.1 per nm² at 2.05 Å, Zn–Mg 3.4 per nm² at 2.68–2.70 Å", "structure": {"cell_A": [[2.906, 5.034, 0.0], [-8.719, 5.034, 0.0], [0.0, 0.0, 60.48]], "symbols": "Mg N N Mo Mo N N Mg Mg N N Mo Mo N N Mg Mg N N Mo Mo N N Mg Mg N N Mo Mo N N Mg Mg N N Mo Mo N N Mg Mg N N Mo Mo N N Mg Mg N N Mo Mo N N Mg Mg N N Mo Mo N N Mg Mg N N Mo Mo N N Mg Mg N N Mo Mo N N Mg Mg N N Mo Mo N N Mg Mg N N Mo Mo N N Mg Mg N N Mo Mo N N Mg Mg N N Mo Mo N N Mg Mg N N Mo Mo N N Mg Mg N N Mo Mo N N Mg Mg N N Mo Mo N N Mg Mg N N Mo Mo N N Mg Mg N N Mo Mo N N Mg Mg N N Mo Mo N N Mg Ga Zn Zn O O O O O O O O Ga Ga Ga Ga Ga Ga O O O O O O O O Zn Zn Ga Ga Zn Zn O O O O O O O O Ga Ga Ga Ga Ga Ga O O O O O O O O Zn Zn Ga Ga Zn Zn O O O O O O O O Ga Ga Ga Ga Ga Ga O O O O O O O O Zn Zn Ga Ga Zn Zn O O O O O O O O Ga Ga Ga Ga Ga Ga O O O O O O O O Zn Zn Ga", "substrate_atoms": 160, "positions_from_the_learned_potential_A": [[-5.81, 5.07, 7.66], [-7.26, 4.21, 8.83], [-5.81, 6.7, 8.9], [-4.36, 5.89, 10.14], [-5.81, 8.37, 10.07], [-4.36, 9.21, 11.38], [-5.81, 6.73, 11.42], [-5.81, 5.03, 12.71], [-4.36, 7.56, 12.72], [-4.36, 5.87, 14.06], [-5.81, 8.39, 14.06], [-4.36, 9.23, 15.35], [-5.81, 6.71, 15.35], [-4.36, 5.87, 16.64], [-5.81, 8.39, 16.64], [-5.81, 5.03, 17.98], [-4.36, 7.55, 17.98], [-4.36, 9.23, 19.31], [-5.81, 6.71, 19.31], [-4.36, 5.87, 20.6], [-5.81, 8.39, 20.6], [-4.36, 9.23, 21.9], [-5.81, 6.71, 21.9], [-5.81, 5.03, 23.23], [-4.36, 7.55, 23.23], [-4.36, 5.87, 24.56], [-5.81, 8.39, 24.56], [-4.36, 9.23, 25.86], [-5.81, 6.71, 25.86], [-4.36, 5.87, 27.15], [-5.81, 8.39, 27.15], [-5.81, 5.03, 28.48], [-4.36, 7.55, 28.48], [-7.26, 4.19, 29.8], [-5.81, 6.7, 29.79], [-4.37, 5.87, 31.11], [-5.82, 8.39, 31.06], [-4.4, 9.21, 32.33], [-5.8, 6.75, 32.34], [-4.33, 7.54, 33.78], [-2.9, 5.07, 7.66], [-4.36, 4.21, 8.83], [-2.9, 6.7, 8.9], [-1.45, 5.89, 10.14], [-2.91, 8.37, 10.07], [-4.36, 4.18, 11.38], [-2.91, 6.73, 11.42], [-2.9, 5.03, 12.71], [-4.36, 2.52, 12.72], [-1.45, 5.87, 14.06], [-5.81, 3.36, 14.06], [-4.36, 4.19, 15.35], [-2.91, 6.71, 15.35], [-1.45, 5.87, 16.64], [-5.81, 3.36, 16.64], [-2.91, 5.03, 17.98], [-1.45, 7.55, 17.98], [-4.36, 4.19, 19.31], [-2.91, 6.71, 19.31], [-1.45, 5.87, 20.6], [-5.81, 3.36, 20.6], [-4.36, 4.19, 21.9], [-2.91, 6.71, 21.9], [-2.91, 5.03, 23.23], [-1.45, 7.55, 23.23], [-1.45, 5.87, 24.56], [-5.81, 3.36, 24.56], [-4.36, 4.19, 25.86], [-2.91, 6.71, 25.86], [-1.45, 5.87, 27.15], [-5.81, 3.36, 27.15], [-2.91, 5.04, 28.48], [-4.36, 2.52, 28.48], [-4.36, 4.19, 29.81], [-2.91, 6.72, 29.82], [-1.46, 5.87, 31.09], [-5.82, 3.37, 31.11], [-4.32, 4.18, 32.34], [-2.91, 6.71, 32.39], [-4.48, 2.59, 33.76], [0.0, 0.04, 7.66], [1.46, 4.21, 8.83], [0.0, 1.66, 8.9], [-7.26, 5.89, 10.14], [0.0, 3.34, 10.07], [1.45, 4.18, 11.38], [0.0, 1.69, 11.42], [-5.81, 10.06, 12.71], [1.45, 2.52, 12.72], [-7.27, 5.87, 14.06], [0.0, 3.36, 14.06], [1.45, 4.19, 15.35], [0.0, 1.68, 15.35], [-7.27, 5.87, 16.64], [0.0, 3.36, 16.64], [0.0, 0.0, 17.98], [1.45, 2.52, 17.98], [1.45, 4.19, 19.31], [0.0, 1.68, 19.31], [-7.27, 5.87, 20.6], [0.0, 3.36, 20.6], [1.45, 4.19, 21.9], [0.0, 1.68, 21.9], [0.0, 0.0, 23.23], [1.45, 2.52, 23.23], [-7.27, 5.87, 24.56], [0.0, 3.36, 24.56], [1.45, 4.19, 25.86], [0.0, 1.68, 25.86], [-7.27, 5.87, 27.15], [0.0, 3.36, 27.15], [-8.72, 5.03, 28.47], [-7.26, 7.55, 28.47], [1.44, 4.2, 29.79], [0.0, 1.67, 29.8], [-7.26, 5.87, 31.1], [-0.0, 3.35, 31.07], [1.42, 4.21, 32.38], [-0.0, 1.67, 32.38], [-7.23, 7.44, 33.74], [0.0, 5.07, 7.66], [-1.45, 4.21, 8.83], [0.0, 6.7, 8.9], [-1.45, 0.85, 10.14], [-2.91, 3.34, 10.07], [-1.45, 4.18, 11.38], [-2.91, 1.69, 11.42], [0.0, 5.03, 12.71], [-1.45, 2.52, 12.72], [-1.45, 0.84, 14.06], [-2.91, 3.36, 14.06], [-1.45, 4.19, 15.35], [0.0, 6.71, 15.35], [-1.45, 0.84, 16.64], [-2.91, 3.36, 16.64], [0.0, 5.03, 17.98], [-1.45, 2.52, 17.98], [-1.45, 4.19, 19.31], [0.0, 6.71, 19.31], [-1.45, 0.84, 20.6], [-2.91, 3.36, 20.6], [-1.45, 4.19, 21.9], [0.0, 6.71, 21.9], [0.0, 5.03, 23.23], [-1.45, 2.52, 23.23], [-1.45, 0.84, 24.56], [-2.91, 3.36, 24.56], [-1.45, 4.19, 25.86], [0.0, 6.71, 25.86], [-1.45, 0.84, 27.15], [-2.91, 3.36, 27.15], [-0.0, 5.04, 28.47], [-1.45, 2.52, 28.47], [-1.46, 4.2, 29.8], [-0.01, 6.71, 29.81], [1.45, 5.87, 31.08], [-2.91, 3.35, 31.09], [-1.43, 4.21, 32.38], [-0.01, 6.69, 32.4], [-1.43, 2.49, 33.73], [-2.92, 3.37, 52.82], [0.07, 1.65, 52.11], [-3.0, 6.78, 52.05], [-7.19, 7.65, 51.75], [-1.58, 2.6, 51.89], [-5.86, 9.97, 51.75], [-4.24, 2.58, 51.9], [-4.5, 7.64, 51.71], [-2.89, 4.92, 51.9], [-5.79, 5.03, 51.62], [-0.06, 5.08, 51.6], [-1.4, 4.24, 50.57], [-4.46, 4.27, 50.55], [0.0, 6.66, 50.57], [-7.32, 4.23, 50.74], [1.46, 4.2, 50.75], [-5.87, 6.76, 50.74], [-2.93, 3.38, 49.69], [-5.85, 8.42, 49.6], [1.3, 5.85, 49.42], [-7.14, 5.81, 49.46], [-0.04, 3.52, 49.43], [-4.48, 5.81, 49.42], [-1.38, 5.84, 49.44], [-5.81, 3.51, 49.43], [0.02, 1.67, 48.77], [-2.97, 6.76, 48.74], [-5.86, 5.07, 48.21], [0.01, 5.04, 48.19], [-2.93, 3.38, 47.63], [-5.83, 8.41, 47.68], [-1.34, 4.29, 46.93], [-4.51, 4.29, 46.93], [-0.02, 6.58, 46.92], [-7.15, 4.29, 46.93], [1.3, 4.29, 46.93], [-5.83, 6.58, 46.92], [-0.02, 1.7, 46.81], [-2.93, 6.73, 46.81], [-4.38, 5.89, 45.77], [-7.28, 5.89, 45.77], [-5.83, 3.38, 45.77], [-1.47, 0.86, 45.77], [-1.47, 5.89, 45.77], [-0.02, 3.38, 45.77], [-5.83, 5.06, 44.72], [-0.02, 5.06, 44.72], [-1.61, 7.5, 44.61], [-1.34, 2.46, 44.61], [-2.93, 5.2, 44.61], [1.3, 2.46, 44.61], [-4.25, 7.5, 44.61], [-0.02, 0.17, 44.61], [-2.93, 3.38, 43.93], [-5.83, 8.41, 43.93], [-0.02, 1.7, 43.34], [-2.93, 6.73, 43.34], [-5.83, 5.06, 42.76], [-0.02, 5.06, 42.76], [-4.25, 5.97, 42.08], [-7.42, 5.97, 42.08], [-2.93, 8.26, 42.08], [-1.34, 0.93, 42.08], [-1.61, 5.97, 42.08], [-0.02, 3.23, 42.08], [-2.93, 3.37, 41.96], [-5.83, 8.41, 41.96], [1.43, 2.54, 40.92], [-1.47, 2.54, 40.92], [-0.02, 0.02, 40.92], [-4.38, 2.54, 40.92], [-4.38, 7.57, 40.92], [-2.93, 5.05, 40.92], [-0.02, 1.7, 39.88], [-2.93, 6.73, 39.88], [-4.51, 9.18, 39.76], [-4.25, 4.14, 39.76], [-5.83, 6.88, 39.76], [-1.61, 4.14, 39.76], [1.57, 4.14, 39.76], [-2.93, 1.85, 39.76], [-5.83, 5.05, 39.18], [-0.02, 5.05, 39.16], [-2.93, 3.38, 38.53], [-5.83, 8.41, 38.52], [0.01, 1.68, 37.92], [-2.95, 6.74, 37.91], [-7.15, 7.66, 37.23], [-1.59, 2.6, 37.21], [-5.84, 9.93, 37.22], [-4.23, 2.61, 37.24], [-4.53, 7.66, 37.25], [-2.92, 4.88, 37.22], [-5.83, 5.05, 37.21], [-0.02, 5.03, 37.14], [-1.47, 4.23, 36.14], [-4.46, 4.24, 36.11], [-0.03, 6.7, 36.17], [-7.22, 4.24, 36.11], [1.44, 4.22, 36.14], [-5.82, 6.66, 36.14], [-2.9, 3.33, 34.95], [-5.85, 8.4, 34.95], [1.31, 5.82, 34.89], [-7.27, 5.89, 35.05], [-0.01, 3.49, 34.86], [-4.41, 5.88, 35.05], [-1.35, 5.81, 34.88], [-5.83, 3.4, 35.01], [-8.52, 5.08, 33.72], [-3.13, 5.12, 33.74], [-0.01, 5.04, 33.64]], "relaxed_positions_A": [[-5.81, 5.07, 7.66], [-7.26, 4.21, 8.83], [-5.81, 6.7, 8.9], [-4.36, 5.89, 10.14], [-5.81, 8.37, 10.07], [-4.36, 9.21, 11.38], [-5.81, 6.73, 11.42], [-5.81, 5.03, 12.71], [-4.36, 7.56, 12.72], [-4.36, 5.87, 14.06], [-5.81, 8.39, 14.06], [-4.36, 9.23, 15.35], [-5.81, 6.71, 15.35], [-4.36, 5.87, 16.64], [-5.81, 8.39, 16.64], [-5.81, 5.03, 17.98], [-4.36, 7.55, 17.98], [-4.36, 9.23, 19.31], [-5.81, 6.71, 19.31], [-4.36, 5.87, 20.6], [-5.81, 8.39, 20.6], [-4.36, 9.23, 21.9], [-5.81, 6.71, 21.9], [-5.81, 5.03, 23.23], [-4.36, 7.55, 23.23], [-4.36, 5.87, 24.56], [-5.81, 8.39, 24.56], [-4.36, 9.23, 25.86], [-5.81, 6.71, 25.86], [-4.36, 5.87, 27.15], [-5.81, 8.39, 27.15], [-5.81, 5.03, 28.49], [-4.36, 7.55, 28.49], [-7.26, 4.19, 29.81], [-5.81, 6.71, 29.81], [-4.37, 5.87, 31.12], [-5.82, 8.39, 31.08], [-4.39, 9.2, 32.35], [-5.81, 6.75, 32.36], [-4.33, 7.54, 33.78], [-2.9, 5.07, 7.66], [-4.36, 4.21, 8.83], [-2.9, 6.7, 8.9], [-1.45, 5.89, 10.14], [-2.91, 8.37, 10.07], [-4.36, 4.18, 11.38], [-2.91, 6.73, 11.42], [-2.9, 5.03, 12.71], [-4.36, 2.52, 12.72], [-1.45, 5.87, 14.06], [-5.81, 3.36, 14.06], [-4.36, 4.19, 15.35], [-2.91, 6.71, 15.35], [-1.45, 5.87, 16.64], [-5.81, 3.36, 16.64], [-2.91, 5.03, 17.98], [-1.45, 7.55, 17.98], [-4.36, 4.19, 19.31], [-2.91, 6.71, 19.31], [-1.45, 5.87, 20.6], [-5.81, 3.36, 20.6], [-4.36, 4.19, 21.9], [-2.91, 6.71, 21.9], [-2.91, 5.03, 23.23], [-1.45, 7.55, 23.23], [-1.45, 5.87, 24.56], [-5.81, 3.36, 24.56], [-4.36, 4.19, 25.86], [-2.91, 6.71, 25.86], [-1.45, 5.87, 27.15], [-5.81, 3.36, 27.15], [-2.91, 5.04, 28.49], [-4.36, 2.52, 28.49], [-4.36, 4.19, 29.82], [-2.91, 6.71, 29.83], [-1.46, 5.88, 31.11], [-5.82, 3.37, 31.13], [-4.33, 4.17, 32.36], [-2.91, 6.72, 32.41], [-4.48, 2.59, 33.78], [0.0, 0.04, 7.66], [1.46, 4.21, 8.83], [0.0, 1.66, 8.9], [-7.26, 5.89, 10.14], [0.0, 3.34, 10.07], [1.45, 4.18, 11.38], [0.0, 1.69, 11.42], [-5.81, 10.06, 12.71], [1.45, 2.52, 12.72], [-7.27, 5.87, 14.06], [0.0, 3.36, 14.06], [1.45, 4.19, 15.35], [0.0, 1.68, 15.35], [-7.27, 5.87, 16.64], [0.0, 3.36, 16.64], [0.0, 0.0, 17.98], [1.45, 2.52, 17.98], [1.45, 4.19, 19.31], [0.0, 1.68, 19.31], [-7.27, 5.87, 20.6], [0.0, 3.36, 20.6], [1.45, 4.19, 21.9], [0.0, 1.68, 21.9], [0.0, 0.0, 23.23], [1.45, 2.52, 23.23], [-7.27, 5.87, 24.56], [0.0, 3.36, 24.56], [1.45, 4.19, 25.86], [0.0, 1.68, 25.86], [-7.27, 5.87, 27.15], [0.0, 3.36, 27.15], [-8.72, 5.03, 28.49], [-7.26, 7.55, 28.49], [1.44, 4.2, 29.81], [0.0, 1.68, 29.82], [-7.25, 5.87, 31.11], [0.0, 3.35, 31.09], [1.42, 4.21, 32.41], [-0.0, 1.68, 32.4], [-7.23, 7.44, 33.75], [0.0, 5.07, 7.66], [-1.45, 4.21, 8.83], [0.0, 6.7, 8.9], [-1.45, 0.85, 10.14], [-2.91, 3.34, 10.07], [-1.45, 4.18, 11.38], [-2.91, 1.69, 11.42], [0.0, 5.03, 12.71], [-1.45, 2.52, 12.72], [-1.45, 0.84, 14.06], [-2.91, 3.36, 14.06], [-1.45, 4.19, 15.35], [0.0, 6.71, 15.35], [-1.45, 0.84, 16.64], [-2.91, 3.36, 16.64], [0.0, 5.03, 17.98], [-1.45, 2.52, 17.98], [-1.45, 4.19, 19.31], [0.0, 6.71, 19.31], [-1.45, 0.84, 20.6], [-2.91, 3.36, 20.6], [-1.45, 4.19, 21.9], [0.0, 6.71, 21.9], [0.0, 5.03, 23.23], [-1.45, 2.52, 23.23], [-1.45, 0.84, 24.56], [-2.91, 3.36, 24.56], [-1.45, 4.19, 25.86], [0.0, 6.71, 25.86], [-1.45, 0.84, 27.15], [-2.91, 3.36, 27.15], [-0.0, 5.04, 28.49], [-1.45, 2.52, 28.49], [-1.46, 4.2, 29.82], [-0.0, 6.71, 29.82], [1.46, 5.87, 31.1], [-2.9, 3.35, 31.11], [-1.43, 4.21, 32.41], [-0.01, 6.69, 32.42], [-1.42, 2.49, 33.75], [-2.91, 3.37, 52.84], [0.07, 1.65, 52.13], [-3.0, 6.78, 52.06], [-7.19, 7.66, 51.77], [-1.58, 2.6, 51.91], [-5.86, 9.97, 51.77], [-4.24, 2.58, 51.92], [-4.5, 7.64, 51.73], [-2.89, 4.92, 51.92], [-5.78, 5.03, 51.64], [-0.06, 5.08, 51.62], [-1.4, 4.24, 50.59], [-4.46, 4.27, 50.56], [0.0, 6.66, 50.58], [-7.32, 4.23, 50.76], [1.46, 4.2, 50.77], [-5.86, 6.76, 50.76], [-2.93, 3.38, 49.71], [-5.84, 8.42, 49.62], [1.3, 5.85, 49.44], [-7.14, 5.81, 49.48], [-0.04, 3.52, 49.44], [-4.48, 5.81, 49.44], [-1.38, 5.84, 49.46], [-5.81, 3.51, 49.44], [0.03, 1.68, 48.79], [-2.96, 6.76, 48.75], [-5.86, 5.07, 48.23], [0.01, 5.04, 48.2], [-2.93, 3.38, 47.64], [-5.82, 8.41, 47.69], [-1.34, 4.29, 46.94], [-4.51, 4.29, 46.94], [-0.02, 6.58, 46.94], [-7.15, 4.29, 46.94], [1.3, 4.29, 46.94], [-5.83, 6.58, 46.94], [-0.02, 1.7, 46.83], [-2.92, 6.73, 46.83], [-4.38, 5.89, 45.78], [-7.28, 5.89, 45.78], [-5.83, 3.38, 45.78], [-1.47, 0.86, 45.78], [-1.47, 5.89, 45.78], [-0.02, 3.38, 45.78], [-5.83, 5.06, 44.74], [-0.02, 5.06, 44.74], [-1.6, 7.5, 44.63], [-1.34, 2.46, 44.63], [-2.92, 5.2, 44.63], [1.3, 2.46, 44.63], [-4.24, 7.5, 44.63], [-0.02, 0.17, 44.63], [-2.92, 3.38, 43.94], [-5.83, 8.41, 43.94], [-0.02, 1.7, 43.36], [-2.92, 6.73, 43.36], [-5.83, 5.06, 42.78], [-0.02, 5.06, 42.78], [-4.24, 5.97, 42.1], [-7.42, 5.97, 42.1], [-2.92, 8.26, 42.09], [-1.34, 0.93, 42.1], [-1.6, 5.97, 42.1], [-0.02, 3.23, 42.09], [-2.92, 3.37, 41.98], [-5.83, 8.41, 41.98], [1.43, 2.54, 40.94], [-1.47, 2.54, 40.94], [-0.02, 0.02, 40.94], [-4.38, 2.54, 40.94], [-4.38, 7.57, 40.94], [-2.92, 5.05, 40.94], [-0.02, 1.7, 39.89], [-2.92, 6.73, 39.89], [-4.51, 9.18, 39.78], [-4.24, 4.14, 39.78], [-5.83, 6.88, 39.78], [-1.6, 4.14, 39.78], [1.57, 4.14, 39.78], [-2.92, 1.85, 39.78], [-5.83, 5.05, 39.18], [-0.02, 5.05, 39.16], [-2.93, 3.38, 38.54], [-5.83, 8.41, 38.53], [0.0, 1.69, 37.93], [-2.95, 6.74, 37.91], [-7.15, 7.66, 37.25], [-1.59, 2.61, 37.23], [-5.84, 9.92, 37.25], [-4.23, 2.61, 37.26], [-4.54, 7.66, 37.27], [-2.92, 4.88, 37.25], [-5.83, 5.05, 37.22], [-0.02, 5.04, 37.15], [-1.47, 4.23, 36.15], [-4.45, 4.25, 36.12], [-0.03, 6.7, 36.18], [-7.22, 4.24, 36.12], [1.44, 4.22, 36.15], [-5.82, 6.66, 36.15], [-2.9, 3.33, 34.97], [-5.84, 8.39, 34.97], [1.32, 5.82, 34.91], [-7.27, 5.89, 35.07], [-0.01, 3.48, 34.89], [-4.4, 5.89, 35.07], [-1.34, 5.81, 34.9], [-5.83, 3.39, 35.04], [-8.5, 5.08, 33.69], [-3.15, 5.12, 33.72], [-0.01, 5.03, 33.64]], "largest_force_eV_per_A": 0.022}, "notes_on_the_results": {"warnings": ["Alone, the slab of MgMoN₂ has states deep in its gap, as a face that isn't fully reconstructed does. Its bare levels, the dipole and the work may therefore be far from a real surface's, and so may the line-up where the crystals hardly bond.", "The slab of ZnGa₂O₄ carries a field, by which its levels are put 1.54 eV lower at the interface than in its middle. The values are less sure for that.", "Alone, the slab of ZnGa₂O₄ has states deep in its gap, as a face that isn't fully reconstructed does. Its bare levels, the dipole and the work may therefore be far from a real surface's, and so may the line-up where the crystals hardly bond.", "The joined cell has next to no gap in r²SCAN, so the offsets depend on how the states there are filled.", "The joined cell has rearranged, moving an atom of Zn in ZnGa₂O₄ by 1.8 Å, and another search could end elsewhere."]}, "run_times": ["structure search with the learned potential PET-MAD and D3 (272 atoms): 1,050 s on 16 vCPUs (AMD EPYC).", "r²SCAN+rVV10 potentials and edges of a bulk crystal in our DFT code, 2 runs (8 to 14 atoms): 4 s each on 16 vCPUs (AMD EPYC).", "HSE06 band edges of a bulk crystal in our DFT code, 2 runs (8 to 14 atoms): 5 to 18 s each on 16 vCPUs (AMD EPYC, Intel Xeon).", "r²SCAN+rVV10 relaxation of a slab in our DFT code, 3 runs (112 to 272 atoms): 133 to 1,868 s each on 16 vCPUs (AMD EPYC, Intel Xeon).", "r²SCAN+rVV10 single point of a slab in our DFT code, 3 runs (112 to 272 atoms): 54 to 683 s each on 16 vCPUs (AMD EPYC, Intel Xeon)."]}